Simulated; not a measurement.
{"series": "Selective deposition: MoO₂Br₂ [dibromodioxomolybdenum] on a layer of each inhibitor on bare Mo(110)", "what_changes": "the inhibitor", "about": "These values are gathered from the members' own records, and the series may have further members that aren't given here. A pair of members is compared in the methods that have both. The methods disagree on it if two put it in opposite orders, each by more than any stated margin, and it's otherwise too close to tell if one is within that margin. Signs are counted likewise. A percentage is null where the mean size is within the margin. Agreement between methods doesn't show that they're right.", "quantities": [{"quantity": "the whole precursor's adsorption energy on the full layer, in eV", "methods_and_checks": ["Plane-wave PAW DFT on slabs in the DFT code. Learned potentials proposed the structures, r²SCAN+rVV10 converged them, and any other method is a single point on those. Energies have no zero-point terms. Each member has the fastest of its searched reactions, by transition-state theory at 250 °C and 10 Pa, so the sort can change along the series. A product can fall back until its by-product leaves, or until a further step uses it up, which is assumed to take a second. An H atom that splits off an arriving molecule on a metal is assumed not to return. The layer is one packing in a small periodic cell, on an ideal slab, and a missing molecule repeats in every cell. A real layer has a range of gaps, and boundaries and dirt, and can spread aside to make room. A co-reactant can also change it, as by hydrolysing a silane's remaining ligands. So these numbers don't say whether a real film grows. No barrier in a layer has been checked against a measurement. Forty cases on layers were searched again, from another seed and with twice the effort. In r²SCAN+rVV10, 76 bound states moved by 0.06 eV on average (5% of the binding), and three were lower by 0.2 to 0.9 eV. 126 reactions' tops moved by 0.15 eV (13% of their mean distance from the gas's level): 12 were lower by 0.2 to 1.3 eV, and 14 higher by 0.2 to 1.0. So the fastest rate at 250 °C moved over a hundredfold on 17 of 75 faces. Both searches share their potentials and their rules for sites, and can miss the same path. These are calculated steps on ideal slabs, and no forecast of whether or where a film grows, even where the methods agree. A rule that we built on such steps called 22 of 50 published cases of selective deposition rightly (44%), where always saying “no selectivity” gets 25."], "members": [{"member": "AcOH [acetic acid]", "r²SCAN+rVV10": -2.16, "rev-vdW-DF2": -1.72, "optB88-vdW": -1.91}, {"member": "BuSH [butanethiol]", "note": "It binds more strongly beyond a barrier to its entry. It's held by a transfer of charge, with no bond, and so this depends on its coverage.", "r²SCAN+rVV10": -0.83, "rev-vdW-DF2": -0.68, "optB88-vdW": -0.82}, {"member": "Hacac [acetylacetone (enol)]", "note": "It binds more strongly beyond a barrier to its entry. It's held by a transfer of charge, with no bond, and so this depends on its coverage.", "r²SCAN+rVV10": -0.85, "rev-vdW-DF2": -0.7, "optB88-vdW": -0.88}, {"member": "SiMe₂(NMe₂)₂ [bis(dimethylamino)dimethylsilane]", "note": "It binds more strongly beyond a barrier to its entry. It's held by a transfer of charge, with no bond, and so this depends on its coverage.", "r²SCAN+rVV10": -1.56, "rev-vdW-DF2": -1.24, "optB88-vdW": -1.48}, {"member": "SiMe₃(NMe₂) [(dimethylamino)trimethylsilane]", "r²SCAN+rVV10": -4.95, "rev-vdW-DF2": -4.4, "optB88-vdW": -4.51}, {"member": "aniline", "r²SCAN+rVV10": -1.41, "rev-vdW-DF2": -0.91, "optB88-vdW": -1.04}], "agreement": {"margin": 0.1, "all methods": {"on_each_member's_sign": {"agree": 6, "disagree": 0}, "on_each_pair's_order": {"agree": 14, "disagree": 0, "too_close_to_tell": 1}}, "rev-vdW-DF2 against r²SCAN+rVV10": {"on_each_member's_sign": {"agree": 6, "disagree": 0}, "on_each_pair's_order": {"agree": 14, "disagree": 0, "too_close_to_tell": 1}, "mean_difference": 0.352, "mean_absolute_difference_as_percent_of_the_mean_size": 17.9, "mean_absolute_difference_in_changes_between_members_as_percent_of_their_mean_size": 12.8}, "optB88-vdW against r²SCAN+rVV10": {"on_each_member's_sign": {"agree": 6, "disagree": 0}, "on_each_pair's_order": {"agree": 14, "disagree": 0, "too_close_to_tell": 1}, "mean_difference": 0.187, "mean_absolute_difference_as_percent_of_the_mean_size": 10.0, "mean_absolute_difference_in_changes_between_members_as_percent_of_their_mean_size": 14.6}}}, {"quantity": "the energy of the fastest reaction's top on the full layer, from the reactants, in eV", "methods_and_checks": ["Plane-wave PAW DFT on slabs in the DFT code. Learned potentials proposed the structures, r²SCAN+rVV10 converged them, and any other method is a single point on those. Energies have no zero-point terms. Each member has the fastest of its searched reactions, by transition-state theory at 250 °C and 10 Pa, so the sort can change along the series. A product can fall back until its by-product leaves, or until a further step uses it up, which is assumed to take a second. An H atom that splits off an arriving molecule on a metal is assumed not to return. The layer is one packing in a small periodic cell, on an ideal slab, and a missing molecule repeats in every cell. A real layer has a range of gaps, and boundaries and dirt, and can spread aside to make room. A co-reactant can also change it, as by hydrolysing a silane's remaining ligands. So these numbers don't say whether a real film grows. No barrier in a layer has been checked against a measurement. Forty cases on layers were searched again, from another seed and with twice the effort. In r²SCAN+rVV10, 76 bound states moved by 0.06 eV on average (5% of the binding), and three were lower by 0.2 to 0.9 eV. 126 reactions' tops moved by 0.15 eV (13% of their mean distance from the gas's level): 12 were lower by 0.2 to 1.3 eV, and 14 higher by 0.2 to 1.0. So the fastest rate at 250 °C moved over a hundredfold on 17 of 75 faces. Both searches share their potentials and their rules for sites, and can miss the same path. These are calculated steps on ideal slabs, and no forecast of whether or where a film grows, even where the methods agree. A rule that we built on such steps called 22 of 50 published cases of selective deposition rightly (44%), where always saying “no selectivity” gets 25."], "members": [{"member": "AcOH [acetic acid]", "note": "MoO₂Br₂ → MoO₂Br* + Br*.", "r²SCAN+rVV10": -2.08, "rev-vdW-DF2": -1.57, "optB88-vdW": -1.81}, {"member": "BuSH [butanethiol]", "note": "MoO₂Br₂ → MoO₂Br* + Br*. Its top is a constrained structure, and no saddle. Somewhere on its path inhibitors have moved across the face, with no barrier calculated for that. Somewhere on its path other bonds changed too, or an inhibitor was pushed up.", "r²SCAN+rVV10": 0.97, "rev-vdW-DF2": 1.44, "optB88-vdW": 1.28}, {"member": "Hacac [acetylacetone (enol)]", "note": "MoO₂Br₂ → MoOBr₂* + O*. Its top is a constrained structure, and no saddle.", "r²SCAN+rVV10": -0.38, "rev-vdW-DF2": 0.07, "optB88-vdW": -0.15}, {"member": "SiMe₂(NMe₂)₂ [bis(dimethylamino)dimethylsilane]", "note": "MoO₂Br₂ → MoO₂Br₂*, between the inhibitors. Its top is a constrained structure, and no saddle. Somewhere on its path inhibitors have moved across the face, with no barrier calculated for that.", "r²SCAN+rVV10": -1.43, "rev-vdW-DF2": -0.9, "optB88-vdW": -1.21}, {"member": "SiMe₃(NMe₂) [(dimethylamino)trimethylsilane]", "note": "MoO₂Br₂ → MoO₂Br* + Br*. Somewhere on its path inhibitors have moved across the face, with no barrier calculated for that. Somewhere on its path other bonds changed too, or an inhibitor was pushed up.", "r²SCAN+rVV10": -4.37, "rev-vdW-DF2": -3.74, "optB88-vdW": -3.83}, {"member": "aniline", "note": "[C₆H₅N]H* + MoO₂Br₂ → [C₆H₅N]MoO₂Br* + HBr, where the inhibitor's group is in square brackets.", "r²SCAN+rVV10": 0.49, "rev-vdW-DF2": 0.6, "optB88-vdW": 0.39}], "agreement": {"margin": 0.1, "all methods": {"on_each_member's_sign": {"agree": 5, "disagree": 0, "too_close_to_tell": 1}, "on_each_pair's_order": {"agree": 15, "disagree": 0}}, "rev-vdW-DF2 against r²SCAN+rVV10": {"on_each_member's_sign": {"agree": 5, "disagree": 0, "too_close_to_tell": 1}, "on_each_pair's_order": {"agree": 15, "disagree": 0}, "mean_difference": 0.45, "mean_absolute_difference_as_percent_of_the_mean_size": 27.8, "mean_absolute_difference_in_changes_between_members_as_percent_of_their_mean_size": 8.1}, "optB88-vdW against r²SCAN+rVV10": {"on_each_member's_sign": {"agree": 6, "disagree": 0}, "on_each_pair's_order": {"agree": 15, "disagree": 0}, "mean_difference": 0.245, "mean_absolute_difference_as_percent_of_the_mean_size": 17.2, "mean_absolute_difference_in_changes_between_members_as_percent_of_their_mean_size": 9.9}}}, {"quantity": "the whole precursor's adsorption energy on the layer with one molecule missing, in eV", "methods_and_checks": ["Plane-wave PAW DFT on slabs in the DFT code. Learned potentials proposed the structures, r²SCAN+rVV10 converged them, and any other method is a single point on those. Energies have no zero-point terms. Each member has the fastest of its searched reactions, by transition-state theory at 250 °C and 10 Pa, so the sort can change along the series. A product can fall back until its by-product leaves, or until a further step uses it up, which is assumed to take a second. An H atom that splits off an arriving molecule on a metal is assumed not to return. The layer is one packing in a small periodic cell, on an ideal slab, and a missing molecule repeats in every cell. A real layer has a range of gaps, and boundaries and dirt, and can spread aside to make room. A co-reactant can also change it, as by hydrolysing a silane's remaining ligands. So these numbers don't say whether a real film grows. No barrier in a layer has been checked against a measurement. Forty cases on layers were searched again, from another seed and with twice the effort. In r²SCAN+rVV10, 76 bound states moved by 0.06 eV on average (5% of the binding), and three were lower by 0.2 to 0.9 eV. 126 reactions' tops moved by 0.15 eV (13% of their mean distance from the gas's level): 12 were lower by 0.2 to 1.3 eV, and 14 higher by 0.2 to 1.0. So the fastest rate at 250 °C moved over a hundredfold on 17 of 75 faces. Both searches share their potentials and their rules for sites, and can miss the same path. These are calculated steps on ideal slabs, and no forecast of whether or where a film grows, even where the methods agree. A rule that we built on such steps called 22 of 50 published cases of selective deposition rightly (44%), where always saying “no selectivity” gets 25."], "members": [{"member": "AcOH [acetic acid]", "r²SCAN+rVV10": -3.12, "rev-vdW-DF2": -2.64, "optB88-vdW": -2.8}, {"member": "Hacac [acetylacetone (enol)]", "r²SCAN+rVV10": -4.72, "rev-vdW-DF2": -4.04, "optB88-vdW": -3.95}, {"member": "SiMe₂(NMe₂)₂ [bis(dimethylamino)dimethylsilane]", "r²SCAN+rVV10": -5.97, "rev-vdW-DF2": -5.43, "optB88-vdW": -5.55}, {"member": "SiMe₃(NMe₂) [(dimethylamino)trimethylsilane]", "r²SCAN+rVV10": -5.87, "rev-vdW-DF2": -5.32, "optB88-vdW": -5.35}, {"member": "aniline", "r²SCAN+rVV10": -5.73, "rev-vdW-DF2": -5.11, "optB88-vdW": -5.17}], "agreement": {"margin": 0.1, "all methods": {"on_each_member's_sign": {"agree": 5, "disagree": 0}, "on_each_pair's_order": {"agree": 9, "disagree": 0, "too_close_to_tell": 1}}, "rev-vdW-DF2 against r²SCAN+rVV10": {"on_each_member's_sign": {"agree": 5, "disagree": 0}, "on_each_pair's_order": {"agree": 9, "disagree": 0, "too_close_to_tell": 1}, "mean_difference": 0.574, "mean_absolute_difference_as_percent_of_the_mean_size": 11.3, "mean_absolute_difference_in_changes_between_members_as_percent_of_their_mean_size": 7.0}, "optB88-vdW against r²SCAN+rVV10": {"on_each_member's_sign": {"agree": 5, "disagree": 0}, "on_each_pair's_order": {"agree": 9, "disagree": 0, "too_close_to_tell": 1}, "mean_difference": 0.518, "mean_absolute_difference_as_percent_of_the_mean_size": 10.2, "mean_absolute_difference_in_changes_between_members_as_percent_of_their_mean_size": 15.2}}}, {"quantity": "the energy of the fastest reaction's top on the layer with one molecule missing, from the reactants, in eV", "methods_and_checks": ["Plane-wave PAW DFT on slabs in the DFT code. Learned potentials proposed the structures, r²SCAN+rVV10 converged them, and any other method is a single point on those. Energies have no zero-point terms. Each member has the fastest of its searched reactions, by transition-state theory at 250 °C and 10 Pa, so the sort can change along the series. A product can fall back until its by-product leaves, or until a further step uses it up, which is assumed to take a second. An H atom that splits off an arriving molecule on a metal is assumed not to return. The layer is one packing in a small periodic cell, on an ideal slab, and a missing molecule repeats in every cell. A real layer has a range of gaps, and boundaries and dirt, and can spread aside to make room. A co-reactant can also change it, as by hydrolysing a silane's remaining ligands. So these numbers don't say whether a real film grows. No barrier in a layer has been checked against a measurement. Forty cases on layers were searched again, from another seed and with twice the effort. In r²SCAN+rVV10, 76 bound states moved by 0.06 eV on average (5% of the binding), and three were lower by 0.2 to 0.9 eV. 126 reactions' tops moved by 0.15 eV (13% of their mean distance from the gas's level): 12 were lower by 0.2 to 1.3 eV, and 14 higher by 0.2 to 1.0. So the fastest rate at 250 °C moved over a hundredfold on 17 of 75 faces. Both searches share their potentials and their rules for sites, and can miss the same path. These are calculated steps on ideal slabs, and no forecast of whether or where a film grows, even where the methods agree. A rule that we built on such steps called 22 of 50 published cases of selective deposition rightly (44%), where always saying “no selectivity” gets 25."], "members": [{"member": "AcOH [acetic acid]", "note": "MoO₂Br₂ → its products* (Mo–O parted). It's taken to have no barrier, which DFT didn't test."}, {"member": "BuSH [butanethiol]", "note": "MoO₂Br₂ → MoOBr₂* + O*. Its top is a constrained structure, and no saddle. Somewhere on its path other bonds changed too, or an inhibitor was pushed up.", "r²SCAN+rVV10": -0.68, "rev-vdW-DF2": -0.24, "optB88-vdW": -0.47}, {"member": "Hacac [acetylacetone (enol)]", "note": "No further reaction was searched, since in the learned potential the precursor reacts freely with the face itself. The products of scission of its Mo–Br bond didn't keep their bonds as DFT relaxed them."}, {"member": "SiMe₂(NMe₂)₂ [bis(dimethylamino)dimethylsilane]", "note": "MoO₂Br₂ → MoO₂Br* + Br*. Somewhere on its path other bonds changed too, or an inhibitor was pushed up.", "r²SCAN+rVV10": -5.54, "rev-vdW-DF2": -5.04, "optB88-vdW": -5.12}, {"member": "SiMe₃(NMe₂) [(dimethylamino)trimethylsilane]", "note": "MoO₂Br₂ → MoO₂Br* + Br*. It's taken to have no barrier, which DFT didn't test. Somewhere on its path other bonds changed too, or an inhibitor was pushed up."}, {"member": "aniline", "note": "MoO₂Br₂ → its products* (Mo–O parted). It's taken to have no barrier, which DFT didn't test."}], "agreement": {"margin": 0.1, "all methods": {"on_each_member's_sign": {"agree": 2, "disagree": 0}, "on_each_pair's_order": {"agree": 1, "disagree": 0}}, "rev-vdW-DF2 against r²SCAN+rVV10": {"on_each_member's_sign": {"agree": 2, "disagree": 0}, "on_each_pair's_order": {"agree": 1, "disagree": 0}, "mean_difference": 0.47, "mean_absolute_difference_as_percent_of_the_mean_size": 15.1, "mean_absolute_difference_in_changes_between_members_as_percent_of_their_mean_size": 1.2}, "optB88-vdW against r²SCAN+rVV10": {"on_each_member's_sign": {"agree": 2, "disagree": 0}, "on_each_pair's_order": {"agree": 1, "disagree": 0}, "mean_difference": 0.315, "mean_absolute_difference_as_percent_of_the_mean_size": 10.1, "mean_absolute_difference_in_changes_between_members_as_percent_of_their_mean_size": 4.3}}}]}